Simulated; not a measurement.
{"material": "I4/mcm Zr₂Si(101) on Pmn2₁ Te₂SO₇(010)", "family": "metals on semiconductors and insulators", "design": {"substrate": "Te2SO7", "film": "Zr2Si", "fit": 1}, "method": "One abrupt interface between two stoichiometric slabs in vacuum, at 0 K, with the film strained to the substrate. Indices are on the axes of each space group's standard setting. Each crystal was relaxed beforehand in r²SCAN+rVV10 in VASP. The learned potential PET-MAD ranked its faces and endings, and with D3 chose the arrangement, and but for magnetic metals and some other magnets set the film's thinning and inner displacements and each slab's far face, which DFT holds as they are. r²SCAN+rVV10 in our DFT code (PAW, 480 eV, dipole correction) relaxed up to 6 Å on each side of the interface, and the same atoms of each slab alone, for up to three pairs of endings. The values are those of the pair with the highest work of separation less the cost of its two cuts, which is the potential's less what the bare slabs gain in DFT. Band edges are those of the unstrained bulk crystals in HSE06, plus any spin–orbit shift from r²SCAN in VASP, lined up by the atoms' potentials in each slab's middle, and followed to the interface along any field there.", "check_against_measurements": {"summary": "The barriers were compared with published measurements on 249 pairs, whatever face was measured and with a pair's two barriers related by its measured gap, and were 0.45 eV off for electrons and 0.53 for holes (root mean square), with the largest misses on wide gaps. Their differences between two substrates under one metal beat predicting none, though for electrons only narrowly without the gaps of over 5 eV, but those between two metals on one substrate didn't: they were 0.44 eV off against 0.38, though 70% of those measured at 0.2 eV or more had the right sign. The works were compared with those of 62 pairs, mostly from liquid drops on ceramics or glass and then raised by 28% (the median by which the solid metals' calculated surface energies exceed their liquids' measured surface tensions), and were 0.76 J/m² too high on average, most of all on nitrides, SiC and diamond, and their differences were worse than predicting none (1.04 against 0.54 J/m²). The dipole is unchecked. Where two metals' barriers were calculated to differ by 0.65 eV or more, the measured difference was typically a third of that, so a ranking of metals is the calculation's, and may not hold in real contacts. The 25 electron barriers that were calculated at 0.6 eV or less, with 1.5 eV or more for holes, were 0.5 eV too low on average. About a fifth of the library was added after this comparison: most of its magnets, ordered alloys and semimetals, every crystal of over 24 atoms, and those with Pr, Nd or a noble gas. Eleven electron barriers with those metals, seven of them Cr's, were then 0.77 eV off, or 0.43 without Cr on BN, which was 2.2 eV too low. Three more were stopped unfinished.", "properties": {"electron barrier": {"bar": "missed, with an error in a change of substrate of 0.63 eV, against a bar of 0.40 and 1.31 for predicting no change", "least_change_taken_as_resolved": "0.65 eV"}, "hole barrier": {"bar": "missed, with an error in a change of substrate of 0.80 eV, against a bar of 0.40 and 1.71 for predicting no change", "least_change_taken_as_resolved": "0.8 eV"}}, "failed": {"a barrier's change between two metals on one substrate": "an error of 0.44 eV, against a bar of 0.40 and 0.38 for predicting no change", "work of separation": "an error in a change of 1.04 J/m², against a bar of 0.45 and 0.54 for predicting no change"}}, "known_limit": "Against measurements of liquid metals on crystals with a gap, this method's works of separation did worse than predicting no change. They are those of ideal, clean faces, and can be many times the measured ones, above all on diamond, SiC and nitrides.", "warnings": ["Nothing tests how far the two crystals would react in time, or whether this interface could be grown. Other faces, endings or oxygen contents can give very different values."], "caution": "Some of these results are doubtful; see the notes after them.", "substrate": {"formula": "Te2SO7", "space_group": "Pmn2_1", "lattice_lengths_A": [8.824, 6.931, 4.598], "face": "(010)", "cells_in_the_ending": 1, "outer_planes_before_relaxing": "O, SO₂ at 1.5 Å, O at 2.4 Å", "on_the_relaxed_bare_face": "each element's outermost atom lies at a depth of 0.0 Å for O, 1.3 Å for S and 3.3 Å for Te", "hse06_gap_eV": 4.83, "r2scan_rvv10_gap_without_spin_orbit_coupling_eV": 4.11, "spin_orbit_coupling_included": true, "bare_ionisation_energy_eV": 9.13, "bare_electron_affinity_eV": 4.31}, "film": {"formula": "Zr2Si", "space_group": "I4/mcm", "lattice_lengths_A": [6.619, 6.619, 5.284], "face": "(101)", "cells_in_the_ending": 1, "outer_planes_before_relaxing": "Zr, Si at 0.4 Å, Zr at 0.8 Å, Zr at 2.1 Å", "on_the_relaxed_bare_face": "each element's outermost atom lies at a depth of 0.0 Å for Zr and 0.2 Å for Si", "note": "The lattice lengths are the unstrained crystal's, and the bare levels the strained film's.", "bare_work_function_eV": 3.39}, "fit": "4 cells of Zr₂Si(101) on 3 of Te₂SO₇(010), with [10-1] along [100], in 121.7 Å² and 252 atoms; the film is strained by +4.2% and +4.2% in the plane and −1.9% along its normal", "values": {"electron_barrier_eV": 1.78, "hole_barrier_eV": 3.05, "work_of_separation_J_per_m2": 1.13, "shortest_distance_across_A": 2.14, "interface_dipole_eV": -2.7}, "standard_errors": {}, "definitions": {"electron_barrier_eV": "The substrate's conduction edge less the Fermi level.", "hole_barrier_eV": "The Fermi level less the substrate's valence edge.", "work_of_separation_J_per_m2": "The energy to part the interface into two relaxed slabs, with the film still strained.", "shortest_distance_across_A": "The shortest distance between an atom of the substrate and one of the film.", "interface_dipole_eV": "How far joining raises the film's levels against the substrate's, from where a common vacuum level puts them."}, "search": ["the learned potential PET-MAD, with D3's dispersion, relaxed 32 placings, and has a work of separation of 1.09 J/m² for this one", "Te₂SO₇ ends, before relaxing and in one cell of its face, in O, SO₂ at 1.5 Å, O at 2.4 Å", "Zr₂Si ends, before relaxing and in one cell of its face, in Zr, Si at 0.4 Å, Zr at 0.8 Å, Zr at 2.1 Å"], "other_endings": [], "bonding": "shortest distance across 2.14 Å (Zr–O, the film's atom first); contacts within 1.17 times their covalent radii and 0.7 Å of both atoms' shortest: Zr–O 8.2 per nm² at 2.14–2.37 Å, Zr–S 1.6 per nm² at 2.94–3.01 Å", "structure": {"cell_A": [[0.0, 8.824, 0.0], [-13.794, 0.0, 0.0], [0.0, 0.0, 50.4]], "symbols": "O S O O O Te Te O O O O O O Te Te O O O O S S O O O O Te Te O O O O O O Te Te O O O O S S O O O O Te Te O O O O O O Te Te O O O S O O S O O O Te Te O O O O O O Te Te O O O O S S O O O O Te Te O O O O O O Te Te O O O O S S O O O O Te Te O O O O O O Te Te O O O S O O S O O O Te Te O O O O O O Te Te O O O O S S O O O O Te Te O O O O O O Te Te O O O O S S O O O O Te Te O O O O O O Te Te O O O S O Zr Si Zr Zr Si Zr Zr Si Zr Zr Si Zr Zr Si Zr Zr Si Zr Zr Si Zr Zr Si Zr Zr Si Zr Zr Si Zr Zr Si Zr Zr Si Zr Zr Si Zr Zr Si Zr Zr Si Zr Zr Si Zr Zr Si Zr Zr Si Zr Zr Si Zr Zr Si Zr Zr Si Zr Zr Si Zr Zr Si Zr Zr Si Zr", "substrate_atoms": 180, "positions_from_the_learned_potential_A": [[-8.88, 4.42, 7.62], [-4.87, 4.42, 8.91], [-5.73, 3.19, 9.12], [-5.73, 5.64, 9.13], [-8.47, 4.41, 10.04], [-6.89, 2.67, 10.89], [-6.9, 6.15, 10.9], [-5.22, 1.97, 11.51], [-5.23, 6.86, 11.51], [-6.38, 4.41, 11.56], [-8.68, 8.82, 12.85], [-7.51, 2.4, 12.82], [-7.52, 6.41, 12.82], [-4.6, 1.78, 13.42], [-4.61, 7.05, 13.43], [-9.06, 4.41, 14.42], [-6.17, 0.0, 14.55], [-8.09, 1.22, 15.34], [-8.09, 7.6, 15.34], [-7.26, 0.0, 15.54], [-4.96, 4.41, 15.79], [-5.79, 3.19, 15.99], [-5.79, 5.63, 15.99], [-8.47, 4.41, 16.79], [-6.76, 0.0, 16.92], [-6.91, 2.64, 17.89], [-6.91, 6.18, 17.89], [-5.19, 2.09, 18.48], [-5.19, 6.73, 18.48], [-6.48, 4.41, 18.5], [-8.78, 0.0, 19.76], [-7.49, 2.32, 19.79], [-7.49, 6.5, 19.79], [-4.62, 1.77, 20.37], [-4.62, 7.06, 20.37], [-9.06, 4.41, 21.35], [-6.17, 0.0, 21.48], [-8.09, 1.22, 22.27], [-8.09, 7.6, 22.27], [-7.26, 0.0, 22.47], [-4.96, 4.41, 22.72], [-5.79, 3.19, 22.93], [-5.79, 5.63, 22.93], [-8.47, 4.41, 23.72], [-6.78, 8.82, 23.88], [-7.0, 2.7, 24.74], [-6.91, 6.22, 24.73], [-5.35, 1.9, 25.52], [-5.2, 6.9, 25.42], [-6.38, 4.43, 25.37], [-8.88, 0.01, 26.65], [-7.74, 2.61, 26.68], [-7.5, 6.45, 26.7], [-4.65, 1.83, 27.3], [-4.57, 7.1, 27.25], [-6.35, 0.19, 27.86], [-8.23, 1.33, 28.99], [-7.92, 7.73, 29.17], [-7.24, 0.2, 29.07], [-6.42, 0.51, 30.26], [-4.28, 4.42, 7.62], [-0.27, 4.42, 8.91], [-1.14, 3.19, 9.12], [-1.13, 5.64, 9.13], [-3.87, 4.41, 10.04], [-2.29, 2.67, 10.89], [-2.3, 6.15, 10.9], [-0.62, 1.97, 11.51], [-0.63, 6.86, 11.51], [-1.78, 4.41, 11.56], [-4.08, 8.82, 12.85], [-2.91, 2.4, 12.82], [-2.92, 6.41, 12.82], [-0.0, 1.78, 13.42], [-0.01, 7.05, 13.43], [-4.46, 4.41, 14.42], [-1.58, 0.0, 14.55], [-3.5, 1.22, 15.34], [-3.5, 7.6, 15.34], [-2.66, 0.0, 15.54], [-0.36, 4.41, 15.79], [-1.2, 3.19, 15.99], [-1.2, 5.63, 15.99], [-3.88, 4.41, 16.79], [-2.16, 0.0, 16.92], [-2.32, 2.64, 17.89], [-2.32, 6.18, 17.89], [-0.6, 2.09, 18.48], [-0.6, 6.73, 18.48], [-1.88, 4.41, 18.5], [-4.18, 0.0, 19.76], [-2.9, 2.32, 19.79], [-2.9, 6.5, 19.79], [-0.02, 1.77, 20.37], [-0.02, 7.06, 20.37], [-4.46, 4.41, 21.35], [-1.58, 0.0, 21.48], [-3.5, 1.22, 22.27], [-3.5, 7.6, 22.27], [-2.66, 0.0, 22.47], [-0.36, 4.41, 22.72], [-1.2, 3.19, 22.93], [-1.2, 5.63, 22.93], [-3.88, 4.41, 23.72], [-2.19, 8.82, 23.87], [-2.38, 2.68, 24.72], [-2.28, 6.22, 24.71], [-0.69, 1.95, 25.42], [-0.58, 6.83, 25.41], [-1.76, 4.43, 25.34], [-3.82, 0.08, 27.05], [-3.01, 2.59, 26.73], [-2.91, 6.39, 26.7], [-0.11, 1.86, 27.27], [-0.03, 6.83, 27.33], [-1.23, 8.71, 30.31], [-3.62, 0.26, 30.48], [-2.77, 7.05, 29.39], [-2.55, 8.07, 30.39], [-2.65, 7.34, 31.79], [-13.47, 4.42, 7.62], [-9.47, 4.42, 8.91], [-10.33, 3.19, 9.12], [-10.33, 5.64, 9.13], [-13.06, 4.41, 10.04], [-11.49, 2.67, 10.89], [-11.5, 6.15, 10.9], [-9.82, 1.97, 11.51], [-9.83, 6.86, 11.51], [-10.98, 4.41, 11.56], [-13.28, 8.82, 12.85], [-12.11, 2.4, 12.82], [-12.12, 6.41, 12.82], [-9.2, 1.78, 13.42], [-9.2, 7.05, 13.43], [-13.66, 4.41, 14.42], [-10.77, 0.0, 14.55], [-12.69, 1.22, 15.34], [-12.69, 7.6, 15.34], [-11.86, 0.0, 15.54], [-9.56, 4.41, 15.79], [-10.39, 3.19, 15.99], [-10.39, 5.63, 15.99], [-13.07, 4.41, 16.79], [-11.36, 0.0, 16.92], [-11.51, 2.64, 17.89], [-11.51, 6.18, 17.89], [-9.79, 2.09, 18.48], [-9.79, 6.73, 18.48], [-11.08, 4.41, 18.5], [-13.38, 0.0, 19.76], [-12.09, 2.32, 19.79], [-12.09, 6.5, 19.79], [-9.21, 1.77, 20.37], [-9.21, 7.06, 20.37], [-13.66, 4.41, 21.35], [-10.77, 0.0, 21.48], [-12.69, 1.22, 22.27], [-12.69, 7.6, 22.27], [-11.86, 0.0, 22.47], [-9.56, 4.41, 22.72], [-10.39, 3.19, 22.93], [-10.39, 5.63, 22.93], [-13.07, 4.41, 23.72], [-11.37, 8.82, 23.87], [-11.56, 2.63, 24.65], [-11.52, 6.17, 24.73], [-9.87, 2.0, 25.27], [-9.78, 6.7, 25.38], [-11.07, 4.38, 25.38], [-13.58, 8.79, 27.33], [-12.18, 2.37, 26.72], [-12.07, 6.49, 26.72], [-9.38, 1.82, 27.19], [-9.22, 7.03, 27.24], [-10.81, 8.62, 28.65], [-12.13, 0.46, 30.54], [-12.56, 7.1, 29.42], [-11.54, 8.1, 29.8], [-10.58, 7.45, 30.79], [-5.02, 4.19, 42.78], [-6.2, 6.8, 42.56], [-5.01, 0.68, 42.08], [-7.22, 2.47, 40.94], [-6.15, 5.19, 40.53], [-7.26, 7.89, 40.16], [-5.03, 0.76, 38.88], [-6.15, 3.44, 38.5], [-8.49, 1.73, 38.11], [-7.25, 7.88, 36.88], [-6.14, 1.74, 36.48], [-7.26, 4.42, 36.1], [-8.51, 1.73, 34.81], [-6.17, 0.01, 34.48], [-5.1, 2.75, 34.04], [-7.28, 4.5, 32.88], [-6.15, 7.09, 32.51], [-7.25, 1.02, 32.21], [-11.92, 4.19, 42.78], [-13.09, 6.8, 42.56], [-11.91, 0.68, 42.08], [-0.33, 2.47, 40.94], [-13.05, 5.19, 40.53], [-0.37, 7.89, 40.16], [-11.93, 0.76, 38.88], [-13.05, 3.44, 38.5], [-1.59, 1.73, 38.11], [-0.36, 7.88, 36.87], [-13.05, 1.73, 36.47], [-0.36, 4.4, 36.09], [-1.56, 1.7, 34.71], [-13.03, 8.8, 34.46], [-11.94, 2.71, 34.06], [-0.34, 4.41, 32.93], [-13.09, 7.04, 32.63], [-0.04, 0.83, 32.03], [-1.57, 8.6, 42.78], [-2.75, 2.39, 42.56], [-1.56, 5.09, 42.08], [-3.77, 6.88, 40.94], [-2.71, 0.78, 40.53], [-3.82, 3.48, 40.16], [-1.58, 5.17, 38.88], [-2.7, 7.85, 38.5], [-5.04, 6.15, 38.11], [-3.8, 3.46, 36.87], [-2.67, 6.16, 36.48], [-3.79, 0.02, 36.07], [-5.03, 6.11, 34.86], [-2.69, 4.4, 34.45], [-1.62, 7.11, 34.04], [-3.99, 0.1, 32.81], [-2.71, 2.91, 32.45], [-3.85, 5.44, 32.2], [-8.47, 8.6, 42.78], [-9.65, 2.39, 42.56], [-8.46, 5.09, 42.08], [-10.67, 6.88, 40.94], [-9.6, 0.78, 40.53], [-10.71, 3.48, 40.16], [-8.48, 5.17, 38.88], [-9.6, 7.85, 38.5], [-11.94, 6.15, 38.11], [-10.7, 3.46, 36.86], [-9.58, 6.17, 36.5], [-10.7, 0.03, 36.09], [-11.9, 6.11, 34.87], [-9.59, 4.43, 34.44], [-8.51, 7.14, 34.08], [-10.81, 8.82, 32.76], [-9.59, 2.88, 32.44], [-10.66, 5.56, 32.15]], "relaxed_positions_A": [[-8.88, 4.42, 7.62], [-4.87, 4.42, 8.91], [-5.73, 3.19, 9.12], [-5.73, 5.64, 9.13], [-8.47, 4.41, 10.04], [-6.89, 2.67, 10.89], [-6.9, 6.15, 10.9], [-5.22, 1.97, 11.51], [-5.23, 6.86, 11.51], [-6.38, 4.41, 11.56], [-8.68, 8.82, 12.85], [-7.51, 2.4, 12.82], [-7.52, 6.41, 12.82], [-4.6, 1.78, 13.42], [-4.61, 7.05, 13.43], [-9.06, 4.41, 14.42], [-6.17, 0.0, 14.55], [-8.09, 1.22, 15.34], [-8.09, 7.6, 15.34], [-7.26, 0.0, 15.54], [-4.96, 4.41, 15.79], [-5.79, 3.19, 15.99], [-5.79, 5.63, 15.99], [-8.47, 4.41, 16.79], [-6.76, 0.0, 16.92], [-6.91, 2.64, 17.89], [-6.91, 6.18, 17.89], [-5.19, 2.09, 18.48], [-5.19, 6.73, 18.48], [-6.48, 4.41, 18.5], [-8.78, 0.0, 19.76], [-7.49, 2.32, 19.79], [-7.49, 6.5, 19.79], [-4.62, 1.77, 20.37], [-4.62, 7.06, 20.37], [-9.06, 4.41, 21.35], [-6.17, 0.0, 21.48], [-8.09, 1.22, 22.27], [-8.09, 7.6, 22.27], [-7.26, 0.0, 22.47], [-4.96, 4.41, 22.72], [-5.79, 3.19, 22.93], [-5.79, 5.63, 22.93], [-8.47, 4.41, 23.72], [-6.75, 8.81, 23.84], [-6.59, 2.58, 24.95], [-6.93, 6.16, 24.8], [-4.96, 2.11, 25.53], [-5.28, 7.03, 25.49], [-6.3, 4.49, 25.44], [-8.99, -0.01, 26.66], [-7.56, 2.49, 26.84], [-7.6, 6.38, 26.7], [-3.77, 1.65, 28.33], [-4.58, 7.1, 27.28], [-6.33, -0.02, 27.87], [-8.11, 1.13, 29.1], [-7.96, 7.54, 29.12], [-7.19, -0.04, 29.04], [-6.36, 0.1, 30.27], [-4.28, 4.42, 7.62], [-0.27, 4.42, 8.91], [-1.14, 3.19, 9.12], [-1.13, 5.64, 9.13], [-3.87, 4.41, 10.04], [-2.29, 2.67, 10.89], [-2.3, 6.15, 10.9], [-0.62, 1.97, 11.51], [-0.63, 6.86, 11.51], [-1.78, 4.41, 11.56], [-4.08, 8.82, 12.85], [-2.91, 2.4, 12.82], [-2.92, 6.41, 12.82], [-0.0, 1.78, 13.42], [-0.01, 7.05, 13.43], [-4.46, 4.41, 14.42], [-1.58, 0.0, 14.55], [-3.5, 1.22, 15.34], [-3.5, 7.6, 15.34], [-2.66, 0.0, 15.54], [-0.36, 4.41, 15.79], [-1.2, 3.19, 15.99], [-1.2, 5.63, 15.99], [-3.88, 4.41, 16.79], [-2.16, 0.0, 16.92], [-2.32, 2.64, 17.89], [-2.32, 6.18, 17.89], [-0.6, 2.09, 18.48], [-0.6, 6.73, 18.48], [-1.88, 4.41, 18.5], [-4.18, 0.0, 19.76], [-2.9, 2.32, 19.79], [-2.9, 6.5, 19.79], [-0.02, 1.77, 20.37], [-0.02, 7.06, 20.37], [-4.46, 4.41, 21.35], [-1.58, 0.0, 21.48], [-3.5, 1.22, 22.27], [-3.5, 7.6, 22.27], [-2.66, 0.0, 22.47], [-0.36, 4.41, 22.72], [-1.2, 3.19, 22.93], [-1.2, 5.63, 22.93], [-3.88, 4.41, 23.72], [-2.17, 8.82, 23.85], [-2.37, 2.58, 25.03], [-2.3, 6.14, 24.77], [-0.61, 2.0, 25.6], [-0.62, 6.77, 25.37], [-1.82, 4.38, 25.41], [-3.59, -0.11, 27.38], [-2.58, 2.49, 27.05], [-2.97, 6.31, 26.69], [-0.07, 2.64, 27.44], [-0.07, 6.86, 27.33], [-1.37, 7.97, 30.44], [-3.77, -0.48, 30.55], [-2.9, 6.24, 29.62], [-2.69, 7.34, 30.53], [-2.85, 6.72, 31.98], [-13.47, 4.42, 7.62], [-9.47, 4.42, 8.91], [-10.33, 3.19, 9.12], [-10.33, 5.64, 9.13], [-13.06, 4.41, 10.04], [-11.49, 2.67, 10.89], [-11.5, 6.15, 10.9], [-9.82, 1.97, 11.51], [-9.83, 6.86, 11.51], [-10.98, 4.41, 11.56], [-13.28, 8.82, 12.85], [-12.11, 2.4, 12.82], [-12.12, 6.41, 12.82], [-9.2, 1.78, 13.42], [-9.2, 7.05, 13.43], [-13.66, 4.41, 14.42], [-10.77, 0.0, 14.55], [-12.69, 1.22, 15.34], [-12.69, 7.6, 15.34], [-11.86, 0.0, 15.54], [-9.56, 4.41, 15.79], [-10.39, 3.19, 15.99], [-10.39, 5.63, 15.99], [-13.07, 4.41, 16.79], [-11.36, 0.0, 16.92], [-11.51, 2.64, 17.89], [-11.51, 6.18, 17.89], [-9.79, 2.09, 18.48], [-9.79, 6.73, 18.48], [-11.08, 4.41, 18.5], [-13.38, 0.0, 19.76], [-12.09, 2.32, 19.79], [-12.09, 6.5, 19.79], [-9.21, 1.77, 20.37], [-9.21, 7.06, 20.37], [-13.66, 4.41, 21.35], [-10.77, 0.0, 21.48], [-12.69, 1.22, 22.27], [-12.69, 7.6, 22.27], [-11.86, 0.0, 22.47], [-9.56, 4.41, 22.72], [-10.39, 3.19, 22.93], [-10.39, 5.63, 22.93], [-13.07, 4.41, 23.72], [-11.36, 8.82, 23.85], [-11.55, 2.66, 24.84], [-11.58, 6.22, 24.77], [-9.79, 2.14, 25.39], [-9.79, 6.73, 25.32], [-11.18, 4.46, 25.5], [-13.92, 10.14, 28.65], [-12.06, 2.25, 26.73], [-12.01, 6.81, 26.61], [-9.24, 1.82, 27.24], [-9.32, 7.01, 27.18], [-10.74, 8.51, 28.85], [-12.08, 0.07, 30.79], [-12.47, 6.88, 29.4], [-11.49, 7.83, 29.87], [-10.54, 7.09, 30.83], [-5.24, 3.67, 42.81], [-6.41, 6.28, 42.59], [-5.23, 0.16, 42.11], [-7.44, 1.95, 40.97], [-6.37, 4.67, 40.55], [-7.48, 7.37, 40.19], [-5.25, 0.23, 38.91], [-6.37, 2.92, 38.52], [-8.71, 1.21, 38.14], [-7.46, 7.35, 36.9], [-6.35, 1.21, 36.5], [-7.47, 3.9, 36.13], [-8.71, 1.18, 34.8], [-6.37, -0.54, 34.5], [-5.3, 2.2, 34.05], [-7.48, 3.97, 32.93], [-6.37, 6.56, 32.52], [-7.32, 0.55, 32.13], [-12.13, 3.67, 42.81], [-13.31, 6.28, 42.59], [-12.13, 0.16, 42.11], [-0.54, 1.95, 40.97], [-13.27, 4.67, 40.55], [-0.58, 7.37, 40.19], [-12.15, 0.23, 38.91], [-13.26, 2.92, 38.52], [-1.81, 1.21, 38.14], [-0.56, 7.36, 36.91], [-13.25, 1.2, 36.5], [-0.56, 3.87, 36.11], [-1.74, 1.15, 34.73], [-13.24, 8.24, 34.45], [-12.17, 2.19, 34.08], [-0.55, 3.85, 32.92], [-13.23, 6.49, 32.61], [-0.16, 0.35, 31.94], [-1.79, 8.08, 42.81], [-2.97, 1.87, 42.59], [-1.78, 4.57, 42.11], [-3.99, 6.36, 40.97], [-2.92, 0.26, 40.55], [-4.03, 2.95, 40.19], [-1.8, 4.65, 38.91], [-2.92, 7.33, 38.52], [-5.26, 5.62, 38.14], [-4.0, 2.92, 36.88], [-2.88, 5.63, 36.5], [-3.98, -0.51, 36.08], [-5.24, 5.56, 34.86], [-2.9, 3.86, 34.45], [-1.8, 6.54, 34.04], [-4.17, -0.46, 32.84], [-2.91, 2.32, 32.44], [-4.04, 4.82, 32.14], [-8.69, 8.08, 42.81], [-9.86, 1.87, 42.59], [-8.68, 4.57, 42.11], [-10.89, 6.36, 40.97], [-9.82, 0.26, 40.55], [-10.93, 2.95, 40.19], [-8.7, 4.65, 38.91], [-9.81, 7.33, 38.52], [-12.16, 5.62, 38.14], [-10.91, 2.92, 36.87], [-9.79, 5.64, 36.54], [-10.9, -0.49, 36.12], [-12.1, 5.56, 34.88], [-9.8, 3.88, 34.45], [-8.69, 6.58, 34.12], [-10.97, 8.32, 32.8], [-9.8, 2.36, 32.46], [-10.73, 5.15, 32.11]], "largest_force_eV_per_A": 0.193}, "notes_on_the_results": {"warnings": ["The joined cell has rearranged, moving an atom of O in Te₂SO₇ by 2.5 Å, and another search could end elsewhere."]}, "run_times": ["structure search with the learned potential PET-MAD and D3 (252 atoms): 954 s on 16 vCPUs (AMD EPYC).", "r²SCAN+rVV10 potentials and edges of a bulk crystal in our DFT code (20 atoms): 8 s on 16 vCPUs (AMD EPYC).", "HSE06 band edges of a bulk crystal in our DFT code (20 atoms): 12 s on 16 vCPUs (Intel Xeon).", "r²SCAN+rVV10 relaxation of a slab in our DFT code, 4 runs (72 to 252 atoms): 204 to 3,838 s each on 16 vCPUs (Intel Xeon).", "r²SCAN+rVV10 single point of a slab in our DFT code, 3 runs (72 to 252 atoms): 95 to 609 s each on 16 vCPUs (Intel Xeon)."]}